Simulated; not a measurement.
{"series": "Paramagnetic pairs with Si on a site of In in zinc-blende InP, at the charge +1", "what_changes": "its partner (a small v is a vacancy)", "about": "These values are gathered from the members' own records, and the series may have further members that aren't given here. A pair of members is compared in the methods that have both. The methods disagree on it if two put it in opposite orders, each by more than any stated margin, and it's otherwise too close to tell if one is within that margin. Signs are counted likewise. A percentage is null where the mean size is within the margin. Agreement between methods doesn't show that they're right.", "quantities": [{"quantity": "the principal hyperfine coupling of ¹¹⁵In, for the shell and along the axis where it's largest in HSE06, in MHz", "methods_and_checks": ["These are calculated by DFT in VASP, in HSE06, a dielectric-dependent PBE0, r²SCAN and PBEsol, all at HSE06's static structure, with no spin–orbit coupling. Even in the hybrids, a small isotropic part can be off by tens of per cent or more for that reason, as each record's tests on radicals show. Each cell has one k-point. For the same spin density a coupling goes as 1/S. Against measured couplings, HSE06's median error in size was 7% for nuclei other than transition-metal guests' own, which passed our check, and 39% for those, which missed it: d³ and d⁵ ions were too small, and the d⁷ and d⁸ ions of Co, Ni and Cu too large."], "members": [{"member": "H_i, S = 1/2", "note": "never the lowest charge", "HSE06": 130.0, "DD-PBE0": 136.0, "r²SCAN": 141.0, "PBEsol": 146.0}, {"member": "O_P, S = 1/2", "note": "never the lowest charge", "HSE06": 1053.0, "DD-PBE0": 989.0, "r²SCAN": 1081.0, "PBEsol": 909.0}, {"member": "v_P, S = 1/2", "note": "In PBEsol this coupling differs between the one k-point and a mesh by 14% of the larger.", "HSE06": 243.0, "DD-PBE0": 244.0, "r²SCAN": 263.0, "PBEsol": 241.0}], "agreement": {"margin": 1.0, "all methods": {"on_each_member's_sign": {"agree": 3, "disagree": 0}, "on_each_pair's_order": {"agree": 3, "disagree": 0}}, "DD-PBE0 against HSE06": {"on_each_member's_sign": {"agree": 3, "disagree": 0}, "on_each_pair's_order": {"agree": 3, "disagree": 0}, "mean_difference": -19.0, "mean_absolute_difference_as_percent_of_the_mean_size": 5.0, "mean_absolute_difference_in_changes_between_members_as_percent_of_their_mean_size": 7.6}, "r²SCAN against HSE06": {"on_each_member's_sign": {"agree": 3, "disagree": 0}, "on_each_pair's_order": {"agree": 3, "disagree": 0}, "mean_difference": 19.7, "mean_absolute_difference_as_percent_of_the_mean_size": 4.1, "mean_absolute_difference_in_changes_between_members_as_percent_of_their_mean_size": 1.8}, "PBEsol against HSE06": {"on_each_member's_sign": {"agree": 3, "disagree": 0}, "on_each_pair's_order": {"agree": 3, "disagree": 0}, "mean_difference": -43.3, "mean_absolute_difference_as_percent_of_the_mean_size": 11.4, "mean_absolute_difference_in_changes_between_members_as_percent_of_their_mean_size": 17.3}}}, {"quantity": "the principal hyperfine coupling of ³¹P, for the shell and along the axis where it's largest in HSE06, in MHz", "methods_and_checks": ["These are calculated by DFT in VASP, in HSE06, a dielectric-dependent PBE0, r²SCAN and PBEsol, all at HSE06's static structure, with no spin–orbit coupling. Even in the hybrids, a small isotropic part can be off by tens of per cent or more for that reason, as each record's tests on radicals show. Each cell has one k-point. For the same spin density a coupling goes as 1/S. Against measured couplings, HSE06's median error in size was 7% for nuclei other than transition-metal guests' own, which passed our check, and 39% for those, which missed it: d³ and d⁵ ions were too small, and the d⁷ and d⁸ ions of Co, Ni and Cu too large."], "members": [{"member": "H_i, S = 1/2", "note": "never the lowest charge", "HSE06": 594.0, "DD-PBE0": 542.0, "r²SCAN": 605.0, "PBEsol": 514.0}, {"member": "O_P, S = 1/2", "note": "never the lowest charge", "HSE06": 103.0, "DD-PBE0": 94.1, "r²SCAN": 111.0, "PBEsol": 84.7}, {"member": "v_P, S = 1/2", "HSE06": 103.0, "DD-PBE0": 102.0, "r²SCAN": 117.0, "PBEsol": 103.0}], "agreement": {"margin": 1.0, "all methods": {"on_each_member's_sign": {"agree": 3, "disagree": 0}, "on_each_pair's_order": {"agree": 2, "disagree": 0, "too_close_to_tell": 1}}, "DD-PBE0 against HSE06": {"on_each_member's_sign": {"agree": 3, "disagree": 0}, "on_each_pair's_order": {"agree": 2, "disagree": 0, "too_close_to_tell": 1}, "mean_difference": -20.6, "mean_absolute_difference_as_percent_of_the_mean_size": 7.7, "mean_absolute_difference_in_changes_between_members_as_percent_of_their_mean_size": 10.4}, "r²SCAN against HSE06": {"on_each_member's_sign": {"agree": 3, "disagree": 0}, "on_each_pair's_order": {"agree": 2, "disagree": 0, "too_close_to_tell": 1}, "mean_difference": 11.0, "mean_absolute_difference_as_percent_of_the_mean_size": 4.1, "mean_absolute_difference_in_changes_between_members_as_percent_of_their_mean_size": 1.2}, "PBEsol against HSE06": {"on_each_member's_sign": {"agree": 3, "disagree": 0}, "on_each_pair's_order": {"agree": 2, "disagree": 0, "too_close_to_tell": 1}, "mean_difference": -32.8, "mean_absolute_difference_as_percent_of_the_mean_size": 12.3, "mean_absolute_difference_in_changes_between_members_as_percent_of_their_mean_size": 16.3}}}]}